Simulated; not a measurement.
{"material": "R-3c AlF₃(11-20) on P3₁21 Te(10-10)", "family": "junctions of semiconductors and insulators", "design": {"substrate": "Te", "film": "AlF3", "fit": 1}, "method": "One abrupt interface between two stoichiometric slabs in vacuum, at 0 K, with the film strained to the substrate. Indices are on the axes of each space group's standard setting. Each crystal was relaxed beforehand in r²SCAN+rVV10 in VASP. The learned potential PET-MAD ranked its faces and endings, and with D3 chose the arrangement, and but for magnetic metals and some other magnets set the film's thinning and inner displacements and each slab's far face, which DFT holds as they are. r²SCAN+rVV10 in our DFT code (PAW, 480 eV, dipole correction) relaxed up to 6 Å on each side of the interface, and the same atoms of each slab alone, for up to three pairs of endings. The values are those of the pair with the highest work of separation less the cost of its two cuts, which is the potential's less what the bare slabs gain in DFT. Band edges are those of the unstrained bulk crystals in HSE06, plus any spin–orbit shift from r²SCAN in VASP, lined up by the atoms' potentials in each slab's middle, and followed to the interface along any field there.", "check_against_measurements": {"summary": "The valence offsets were compared with published measurements on 103 pairs, whatever face was measured, and the conduction offsets on 40, many of them derived from measured gaps. They were 0.91 and 0.93 eV off (root mean square). Half of the valence offsets were within 0.38 eV, but 19 missed by over 1 eV, and the worst by 3.9 eV. Sorted afterwards, those with a face that is said to be made neutral by a partly filled plane, or with a warning of a field, did no better than predicting no change, and those with a gap of over 6 eV were about 1.2 eV off. The work and the dipole are unchecked. About a fifth of the library was added after this comparison: most of its magnets, ordered alloys and semimetals, every crystal of over 24 atoms, and those with Pr, Nd or a noble gas.", "properties": {"valence offset": {"bar": "missed, with a mean error in a change of 0.92 eV, against a bar of 0.35 and 1.76 for predicting no change", "least_change_taken_as_resolved": "0.95 eV"}, "conduction offset": {"bar": "missed, with a mean error in a change of 0.70 eV, against a bar of 0.35 and 1.42 for predicting no change", "least_change_taken_as_resolved": "0.95 eV"}}}, "known_limit": "Our DFT code often warns that a k-mesh, which is shifted off Γ, lacks the crystal's symmetry. For 107 bulk crystals with that warning, the HSE06 gaps were within 0.1 eV of VASP's. Its effect on the slabs is untested.", "warnings": ["Nothing tests how far the two crystals would react in time, or whether this interface could be grown. Other faces, endings or oxygen contents can give very different values."], "caution": "Some of these results are doubtful; see the notes after them.", "substrate": {"formula": "Te", "space_group": "P3_121", "lattice_lengths_A": [4.467, 4.467, 5.95], "face": "(10-10)", "cells_in_the_ending": 1, "outer_planes_before_relaxing": "Te, Te at 1.0 Å, Te at 2.1 Å", "hse06_gap_eV": 0.41, "r2scan_rvv10_gap_without_spin_orbit_coupling_eV": 0.34, "spin_orbit_coupling_included": true, "bare_ionisation_energy_eV": 4.7, "bare_electron_affinity_eV": 4.29}, "film": {"formula": "AlF3", "space_group": "R-3c", "lattice_lengths_A": [4.795, 4.795, 12.48], "face": "(11-20)", "cells_in_the_ending": 1, "outer_planes_before_relaxing": "F₂, F at 0.5 Å, Al₂ at 1.0 Å, F at 1.4 Å", "on_the_relaxed_bare_face": "each element's outermost atom lies at a depth of 0.0 Å for F and 1.4 Å for Al", "note": "The lattice lengths are the unstrained crystal's, and the bare levels the strained film's.", "hse06_gap_eV": 10.75, "r2scan_rvv10_gap_without_spin_orbit_coupling_eV": 9.22, "spin_orbit_coupling_included": false, "bare_ionisation_energy_eV": 14.08, "bare_electron_affinity_eV": 3.33}, "fit": "3 cells of AlF₃(11-20) on 4 of Te(10-10), with [1-102] along [1-210], in 106.3 Å² and 264 atoms; the film is strained by +3.3% and −0.7% in the plane and +0.6% along its normal", "values": {"valence_offset_eV": -9.13, "conduction_offset_eV": 1.2, "work_of_separation_J_per_m2": 0.14, "shortest_distance_across_A": 3.11, "interface_dipole_eV": 0.25, "alignment": "straddling (type I), with the lower conduction edge in Te and the higher valence edge in Te"}, "standard_errors": {}, "definitions": {"valence_offset_eV": "The film's valence edge less the substrate's.", "conduction_offset_eV": "The film's conduction edge less the substrate's.", "work_of_separation_J_per_m2": "The energy to part the interface into two relaxed slabs, with the film still strained.", "shortest_distance_across_A": "The shortest distance between an atom of the substrate and one of the film.", "interface_dipole_eV": "How far joining raises the film's levels against the substrate's, from where a common vacuum level puts them."}, "search": ["the learned potential PET-MAD, with D3's dispersion, relaxed 32 placings, and has a work of separation of 0.27 J/m² for this one", "Te ends, before relaxing and in one cell of its face, in Te, Te at 1.0 Å, Te at 2.1 Å", "AlF₃ ends, before relaxing and in one cell of its face, in F₂, F at 0.5 Å, Al₂ at 1.0 Å, F at 1.4 Å"], "other_endings": [], "bonding": "shortest distance across 3.11 Å (F–Te, the film's atom first); contacts within 1.17 times their covalent radii and 0.7 Å of both atoms' shortest: none", "structure": {"cell_A": [[8.933, 0.0, 0.0], [0.0, 11.901, 0.0], [0.0, 0.0, 57.6]], "symbols": "Te Te Te Te Te Te Te Te Te Te Te Te Te Te Te Te Te Te Te Te Te Te Te Te Te Te Te Te Te Te Te Te Te Te Te Te Te Te Te Te Te Te Te Te Te Te Te Te Te Te Te Te Te Te Te Te Te Te Te Te Te Te Te Te Te Te Te Te Te Te Te Te F F F Al Al F F F F F F Al Al F F F F F F Al Al F F F F F F Al Al F F F F F F Al Al F F F F F F Al Al F F F F F F Al Al F F F F F F Al Al F F F F F F Al Al F F F F F F Al Al F F F F F F Al Al F F F F F F Al Al F F F F F F Al Al F F F F F F Al Al F F F F F F Al Al F F F F F F Al Al F F F F F F Al Al F F F F F F Al Al F F F F F F Al Al F F F F F F Al Al F F F F F F Al Al F F F F F F Al Al F F F F F F Al Al F F F F F F Al Al F F F", "substrate_atoms": 72, "positions_from_the_learned_potential_A": [[2.75, 11.79, 6.93], [1.07, 1.9, 7.85], [2.82, 3.88, 8.96], [0.57, 11.89, 10.85], [3.28, 1.98, 11.87], [0.59, 3.97, 12.89], [2.83, 0.0, 14.71], [1.05, 1.98, 15.74], [2.83, 3.97, 16.76], [0.59, 0.0, 18.58], [3.28, 1.98, 19.6], [0.59, 3.97, 20.63], [2.83, 0.0, 22.45], [1.05, 1.98, 23.47], [2.82, 3.97, 24.5], [0.47, 0.04, 26.42], [3.18, 2.07, 27.41], [0.42, 4.03, 28.45], [2.75, 5.84, 6.93], [1.07, 7.85, 7.85], [2.82, 9.83, 8.96], [0.57, 5.94, 10.85], [3.28, 7.93, 11.87], [0.59, 9.92, 12.89], [2.83, 5.95, 14.71], [1.05, 7.93, 15.74], [2.83, 9.92, 16.76], [0.59, 5.95, 18.58], [3.28, 7.93, 19.6], [0.59, 9.92, 20.63], [2.83, 5.95, 22.45], [1.05, 7.93, 23.47], [2.8, 9.92, 24.49], [0.47, 5.97, 26.44], [3.17, 8.01, 27.42], [0.42, 9.96, 28.42], [7.22, 11.79, 6.93], [5.54, 1.9, 7.85], [7.28, 3.88, 8.96], [5.04, 11.89, 10.85], [7.75, 1.98, 11.87], [5.06, 3.97, 12.89], [7.29, 0.0, 14.71], [5.52, 1.98, 15.74], [7.29, 3.97, 16.76], [5.06, 0.0, 18.58], [7.75, 1.98, 19.6], [5.06, 3.97, 20.63], [7.29, 0.0, 22.45], [5.52, 1.98, 23.47], [7.29, 3.98, 24.5], [4.95, 0.08, 26.28], [7.65, 2.05, 27.49], [4.85, 4.07, 28.38], [7.22, 5.84, 6.93], [5.54, 7.85, 7.85], [7.28, 9.83, 8.96], [5.04, 5.94, 10.85], [7.75, 7.93, 11.87], [5.06, 9.92, 12.89], [7.29, 5.95, 14.71], [5.52, 7.93, 15.74], [7.29, 9.92, 16.76], [5.06, 5.95, 18.58], [7.75, 7.93, 19.6], [5.06, 9.92, 20.63], [7.29, 5.95, 22.45], [5.52, 7.93, 23.47], [7.28, 9.93, 24.5], [4.97, 6.0, 26.36], [7.61, 8.0, 27.46], [4.92, 10.0, 28.26], [7.69, 8.69, 50.67], [4.6, 8.16, 50.59], [0.26, 10.33, 49.44], [4.71, 7.4, 49.14], [7.69, 9.33, 49.15], [6.22, 8.34, 48.64], [6.96, 10.72, 48.33], [2.48, 9.96, 48.33], [0.9, 0.07, 47.71], [8.53, 8.69, 47.74], [7.7, 6.37, 47.14], [0.25, 7.35, 46.78], [6.2, 5.4, 46.78], [1.74, 8.36, 46.43], [5.53, 6.76, 45.84], [6.88, 9.96, 45.84], [8.37, 7.99, 45.3], [4.05, 8.74, 45.3], [0.25, 10.35, 44.76], [4.72, 7.37, 44.35], [7.69, 9.35, 44.35], [6.21, 8.36, 43.93], [7.05, 10.73, 43.4], [2.37, 9.96, 43.4], [0.89, 0.05, 42.89], [8.54, 8.74, 42.89], [7.69, 6.38, 42.35], [0.25, 7.37, 41.94], [6.2, 5.39, 41.94], [1.74, 8.36, 41.52], [5.57, 6.77, 40.99], [6.84, 9.96, 40.99], [8.34, 7.98, 40.48], [4.08, 8.74, 40.48], [0.25, 10.35, 39.94], [4.72, 7.37, 39.53], [7.69, 9.35, 39.53], [6.21, 8.36, 39.11], [7.05, 10.73, 38.57], [2.37, 9.96, 38.57], [0.89, 0.05, 38.07], [8.54, 8.74, 38.07], [7.69, 6.38, 37.53], [0.25, 7.37, 37.11], [6.2, 5.39, 37.12], [1.74, 8.36, 36.67], [5.53, 6.76, 36.14], [6.87, 9.94, 36.17], [8.38, 7.96, 35.6], [4.03, 8.75, 35.6], [0.25, 10.35, 35.06], [4.72, 7.4, 34.68], [7.7, 9.34, 34.72], [6.21, 8.37, 34.3], [7.05, 10.72, 33.8], [2.38, 9.97, 33.81], [1.0, 0.0, 33.12], [8.44, 8.78, 33.12], [7.69, 6.39, 32.77], [6.23, 11.3, 32.38], [3.21, 9.41, 32.38], [7.69, 0.42, 32.01], [6.2, 5.96, 30.77], [6.38, 10.47, 30.95], [1.74, 4.73, 50.67], [7.58, 4.19, 50.59], [3.24, 6.36, 49.44], [7.69, 3.43, 49.14], [1.74, 5.36, 49.15], [0.26, 4.38, 48.64], [1.0, 6.76, 48.33], [5.45, 5.99, 48.33], [3.88, 8.01, 47.71], [2.57, 4.73, 47.74], [1.74, 2.41, 47.14], [3.23, 3.38, 46.78], [0.25, 1.44, 46.78], [4.71, 4.39, 46.43], [8.5, 2.79, 45.84], [0.92, 5.99, 45.84], [2.41, 4.02, 45.3], [7.02, 4.77, 45.3], [3.23, 6.38, 44.76], [7.7, 3.4, 44.35], [1.74, 5.39, 44.35], [0.25, 4.39, 43.93], [1.1, 6.77, 43.4], [5.35, 5.99, 43.4], [3.87, 7.98, 42.89], [2.59, 4.78, 42.89], [1.74, 2.41, 42.35], [3.23, 3.4, 41.94], [0.25, 1.42, 41.94], [4.72, 4.39, 41.52], [8.54, 2.8, 40.99], [0.88, 5.99, 40.99], [2.38, 4.01, 40.48], [7.06, 4.78, 40.48], [3.23, 6.38, 39.94], [7.7, 3.4, 39.53], [1.74, 5.39, 39.53], [0.25, 4.39, 39.11], [1.1, 6.77, 38.57], [5.35, 5.99, 38.57], [3.87, 7.98, 38.07], [2.59, 4.78, 38.07], [1.74, 2.41, 37.53], [3.23, 3.4, 37.11], [0.25, 1.42, 37.12], [4.72, 4.39, 36.68], [8.51, 2.8, 36.16], [0.92, 6.0, 36.14], [2.43, 4.01, 35.6], [7.01, 4.79, 35.6], [3.22, 6.39, 34.97], [7.69, 3.42, 34.7], [1.73, 5.37, 34.69], [0.25, 4.39, 34.3], [1.06, 6.71, 33.7], [5.38, 6.05, 33.71], [4.0, 7.99, 33.09], [2.46, 4.78, 33.09], [1.74, 2.39, 32.83], [0.24, 7.39, 32.31], [6.21, 5.39, 32.32], [1.77, 8.35, 32.02], [0.24, 2.06, 30.83], [0.22, 6.85, 30.75], [4.72, 0.76, 50.67], [1.62, 0.23, 50.59], [6.22, 2.39, 49.44], [1.73, 11.36, 49.14], [4.72, 1.4, 49.15], [3.24, 0.41, 48.64], [3.98, 2.79, 48.33], [8.43, 2.02, 48.33], [6.86, 4.04, 47.71], [5.55, 0.76, 47.74], [4.72, 10.34, 47.14], [6.21, 11.32, 46.78], [3.22, 9.37, 46.78], [7.69, 0.43, 46.43], [2.55, 10.73, 45.84], [3.9, 2.03, 45.84], [5.39, 0.05, 45.3], [1.07, 0.81, 45.3], [6.2, 2.41, 44.76], [1.74, 11.34, 44.35], [4.71, 1.42, 44.35], [3.23, 0.42, 43.93], [4.08, 2.8, 43.4], [8.33, 2.02, 43.4], [6.85, 4.01, 42.89], [5.57, 0.81, 42.89], [4.72, 10.35, 42.35], [6.21, 11.34, 41.94], [3.23, 9.35, 41.94], [7.7, 0.42, 41.52], [2.59, 10.73, 40.99], [3.86, 2.02, 40.99], [5.36, 0.05, 40.48], [1.1, 0.81, 40.48], [6.2, 2.41, 39.94], [1.74, 11.34, 39.53], [4.71, 1.42, 39.53], [3.23, 0.42, 39.11], [4.08, 2.8, 38.57], [8.33, 2.02, 38.57], [6.85, 4.01, 38.07], [5.57, 0.81, 38.07], [4.72, 10.35, 37.53], [6.21, 11.34, 37.11], [3.23, 9.35, 37.12], [7.7, 0.42, 36.67], [2.56, 10.75, 36.18], [3.9, 2.02, 36.15], [5.4, 0.03, 35.6], [1.06, 0.83, 35.6], [6.2, 2.4, 35.01], [1.74, 11.35, 34.72], [4.72, 1.39, 34.7], [3.22, 0.42, 34.31], [4.06, 2.75, 33.75], [8.35, 2.06, 33.73], [6.96, 4.0, 33.11], [5.45, 0.82, 33.1], [4.72, 10.35, 32.83], [3.22, 3.37, 32.35], [0.26, 1.4, 32.35], [4.71, 4.38, 32.02], [3.02, 10.25, 30.97], [3.25, 2.71, 30.83]], "relaxed_positions_A": [[2.75, 11.79, 6.93], [1.07, 1.9, 7.85], [2.82, 3.88, 8.96], [0.57, 11.89, 10.85], [3.28, 1.98, 11.87], [0.59, 3.97, 12.89], [2.83, 0.0, 14.71], [1.05, 1.98, 15.74], [2.83, 3.97, 16.76], [0.59, 0.0, 18.58], [3.28, 1.98, 19.6], [0.59, 3.97, 20.63], [2.83, 0.0, 22.45], [1.05, 1.98, 23.47], [2.8, 3.98, 24.5], [0.52, 0.04, 26.39], [3.22, 2.01, 27.38], [0.45, 4.04, 28.4], [2.75, 5.84, 6.93], [1.07, 7.85, 7.85], [2.82, 9.83, 8.96], [0.57, 5.94, 10.85], [3.28, 7.93, 11.87], [0.59, 9.92, 12.89], [2.83, 5.95, 14.71], [1.05, 7.93, 15.74], [2.83, 9.92, 16.76], [0.59, 5.95, 18.58], [3.28, 7.93, 19.6], [0.59, 9.92, 20.63], [2.83, 5.95, 22.45], [1.05, 7.93, 23.47], [2.79, 9.93, 24.49], [0.53, 5.99, 26.41], [3.24, 7.97, 27.42], [0.48, 9.98, 28.39], [7.22, 11.79, 6.93], [5.54, 1.9, 7.85], [7.28, 3.88, 8.96], [5.04, 11.89, 10.85], [7.75, 1.98, 11.87], [5.06, 3.97, 12.89], [7.29, 0.0, 14.71], [5.52, 1.98, 15.74], [7.29, 3.97, 16.76], [5.06, 0.0, 18.58], [7.75, 1.98, 19.6], [5.06, 3.97, 20.63], [7.29, 0.0, 22.45], [5.52, 1.98, 23.47], [7.27, 3.98, 24.49], [5.0, 0.06, 26.29], [7.68, 2.02, 27.42], [4.89, 4.04, 28.35], [7.22, 5.84, 6.93], [5.54, 7.85, 7.85], [7.28, 9.83, 8.96], [5.04, 5.94, 10.85], [7.75, 7.93, 11.87], [5.06, 9.92, 12.89], [7.29, 5.95, 14.71], [5.52, 7.93, 15.74], [7.29, 9.92, 16.76], [5.06, 5.95, 18.58], [7.75, 7.93, 19.6], [5.06, 9.92, 20.63], [7.29, 5.95, 22.45], [5.52, 7.93, 23.47], [7.27, 9.92, 24.49], [5.02, 6.0, 26.35], [7.68, 7.99, 27.43], [4.99, 9.98, 28.28], [7.7, 8.69, 50.62], [4.61, 8.16, 50.54], [0.27, 10.32, 49.39], [4.72, 7.39, 49.09], [7.7, 9.33, 49.1], [6.23, 8.34, 48.59], [6.97, 10.72, 48.28], [2.48, 9.96, 48.28], [0.91, 0.07, 47.66], [8.54, 8.69, 47.69], [7.7, 6.37, 47.09], [0.26, 7.35, 46.73], [6.21, 5.4, 46.73], [1.74, 8.36, 46.38], [5.54, 6.76, 45.79], [6.89, 9.96, 45.79], [8.37, 7.98, 45.25], [4.06, 8.74, 45.25], [0.26, 10.34, 44.71], [4.73, 7.37, 44.3], [7.7, 9.35, 44.3], [6.22, 8.36, 43.88], [7.06, 10.73, 43.35], [2.38, 9.95, 43.35], [0.9, 0.04, 42.84], [8.55, 8.74, 42.84], [7.7, 6.38, 42.3], [0.26, 7.37, 41.89], [6.21, 5.39, 41.89], [1.75, 8.36, 41.47], [5.57, 6.76, 40.94], [6.85, 9.95, 40.94], [8.35, 7.98, 40.43], [4.09, 8.74, 40.43], [0.26, 10.34, 39.89], [4.73, 7.37, 39.48], [7.7, 9.35, 39.48], [6.22, 8.36, 39.06], [7.06, 10.73, 38.52], [2.38, 9.95, 38.52], [0.9, 0.04, 38.02], [8.55, 8.74, 38.02], [7.7, 6.38, 37.48], [0.26, 7.37, 37.06], [6.21, 5.39, 37.06], [1.75, 8.36, 36.66], [5.53, 6.75, 36.11], [6.89, 9.94, 36.15], [8.38, 7.97, 35.58], [4.04, 8.74, 35.59], [0.26, 10.34, 35.04], [4.72, 7.4, 34.62], [7.71, 9.34, 34.66], [6.22, 8.38, 34.3], [7.05, 10.73, 33.79], [2.4, 9.97, 33.8], [0.98, 0.01, 33.12], [8.47, 8.76, 33.11], [7.7, 6.39, 32.74], [6.26, 11.27, 32.32], [3.19, 9.44, 32.31], [7.67, 0.45, 31.97], [6.03, 6.25, 30.84], [6.57, 10.24, 31.08], [1.75, 4.73, 50.62], [7.59, 4.19, 50.54], [3.25, 6.36, 49.39], [7.7, 3.43, 49.09], [1.75, 5.36, 49.1], [0.27, 4.37, 48.59], [1.01, 6.75, 48.28], [5.46, 5.99, 48.28], [3.89, 8.0, 47.66], [2.58, 4.72, 47.69], [1.75, 2.4, 47.09], [3.24, 3.38, 46.73], [0.26, 1.43, 46.73], [4.72, 4.39, 46.38], [8.51, 2.79, 45.79], [0.93, 5.99, 45.79], [2.42, 4.02, 45.25], [7.03, 4.77, 45.25], [3.24, 6.38, 44.71], [7.7, 3.4, 44.3], [1.75, 5.39, 44.3], [0.26, 4.39, 43.88], [1.11, 6.76, 43.35], [5.36, 5.99, 43.35], [3.88, 7.98, 42.84], [2.6, 4.78, 42.84], [1.75, 2.41, 42.3], [3.24, 3.4, 41.89], [0.26, 1.42, 41.89], [4.73, 4.39, 41.47], [8.55, 2.8, 40.94], [0.89, 5.99, 40.94], [2.39, 4.01, 40.43], [7.06, 4.78, 40.43], [3.24, 6.38, 39.89], [7.7, 3.4, 39.48], [1.75, 5.39, 39.48], [0.26, 4.39, 39.06], [1.11, 6.76, 38.52], [5.36, 5.99, 38.52], [3.88, 7.98, 38.02], [2.6, 4.78, 38.02], [1.75, 2.41, 37.48], [3.24, 3.4, 37.06], [0.26, 1.42, 37.06], [4.72, 4.39, 36.67], [8.52, 2.78, 36.1], [0.93, 6.0, 36.1], [2.43, 4.02, 35.58], [7.01, 4.76, 35.58], [3.23, 6.38, 34.95], [7.7, 3.42, 34.61], [1.75, 5.36, 34.62], [0.26, 4.39, 34.28], [1.09, 6.71, 33.66], [5.38, 6.05, 33.69], [3.98, 8.03, 33.08], [2.49, 4.74, 33.08], [1.74, 2.4, 32.76], [0.25, 7.38, 32.25], [6.19, 5.44, 32.25], [1.76, 8.38, 31.97], [0.31, 1.98, 30.73], [0.33, 6.69, 30.77], [4.72, 0.76, 50.62], [1.63, 0.22, 50.54], [6.23, 2.39, 49.39], [1.74, 11.36, 49.09], [4.73, 1.39, 49.1], [3.25, 0.41, 48.59], [3.99, 2.79, 48.28], [8.44, 2.02, 48.28], [6.87, 4.04, 47.66], [5.56, 0.76, 47.69], [4.73, 10.34, 47.09], [6.21, 11.32, 46.73], [3.23, 9.37, 46.73], [7.7, 0.42, 46.38], [2.56, 10.73, 45.79], [3.91, 2.02, 45.79], [5.4, 0.05, 45.25], [1.08, 0.81, 45.25], [6.21, 2.41, 44.71], [1.75, 11.33, 44.3], [4.72, 1.42, 44.3], [3.24, 0.42, 43.88], [4.09, 2.8, 43.35], [8.34, 2.02, 43.35], [6.86, 4.01, 42.84], [5.58, 0.81, 42.84], [4.72, 10.34, 42.3], [6.22, 11.33, 41.89], [3.23, 9.35, 41.89], [7.7, 0.42, 41.47], [2.6, 10.73, 40.94], [3.87, 2.02, 40.94], [5.37, 0.04, 40.43], [1.11, 0.81, 40.43], [6.21, 2.41, 39.89], [1.75, 11.33, 39.48], [4.72, 1.42, 39.48], [3.24, 0.42, 39.06], [4.09, 2.8, 38.52], [8.34, 2.02, 38.52], [6.86, 4.01, 38.02], [5.58, 0.81, 38.02], [4.72, 10.34, 37.48], [6.22, 11.33, 37.06], [3.23, 9.35, 37.06], [7.7, 0.43, 36.66], [2.56, 10.75, 36.16], [3.91, 2.02, 36.13], [5.4, 0.04, 35.59], [1.06, 0.82, 35.59], [6.23, 2.39, 34.97], [1.74, 11.35, 34.67], [4.73, 1.39, 34.64], [3.24, 0.41, 34.3], [4.07, 2.76, 33.75], [8.36, 2.08, 33.64], [6.96, 4.04, 33.07], [5.47, 0.78, 33.09], [4.72, 10.36, 32.76], [3.27, 3.33, 32.29], [0.28, 1.38, 32.26], [4.72, 4.39, 31.98], [2.88, 10.47, 31.06], [3.51, 2.38, 30.97]], "largest_force_eV_per_A": 0.139}, "notes_on_the_results": {"warnings": ["The joined cell has rearranged, moving an atom of F in AlF₃ by 1.2 Å, and another search could end elsewhere."]}, "run_times": ["structure search with the learned potential PET-MAD and D3 (264 atoms): 739 s on 16 vCPUs (Intel Xeon).", "r²SCAN+rVV10 potentials and edges of a bulk crystal in our DFT code, 2 runs (3 to 8 atoms): 4 to 9 s each on 16 vCPUs (AMD EPYC).", "HSE06 band edges of a bulk crystal in our DFT code, 2 runs (3 to 8 atoms): 7 to 10 s each on 16 vCPUs (AMD EPYC, Intel Xeon).", "r²SCAN+rVV10 relaxation of a slab in our DFT code, 3 runs (72 to 264 atoms): 151 to 1,065 s each on 16 vCPUs (AMD EPYC, Intel Xeon).", "r²SCAN+rVV10 single point of a slab in our DFT code, 3 runs (72 to 264 atoms): 127 to 401 s each on 16 vCPUs (AMD EPYC, Intel Xeon)."]}